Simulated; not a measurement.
{"formula": "Ag4MnGe2S7", "space_group": "Cc", "property": "effective masses", "method": {"name": "r²SCAN without spin–orbit coupling or phonons, as the bare bands' conductivity masses, averaged over each edge's carriers at 300 K", "program": "The DFT code and BoltzTraP2 26.3.1", "known_error": "We have no test on magnets, whose masses depend strongly on the functional."}, "notes": ["A carrier's mass is the harmonic mean over directions.", "The distance to the next band is the least at one k-point, among the states within 0.1 eV of the edge.", "The masses are averaged over magnetic domains.", "The moments are held in their order, which a real crystal may have lost at 300 K. Another order, even of nearly the same energy, can halve or double a heavy mass.", "The remaining notes are on the crystal's structure and ground state.", "r²SCAN can choose the wrong magnetic order, or give one to a crystal that really has none."], "caution": "The crystal's structure or ground state is in some doubt; see the notes after the results.", "values": {"electron_mass_mₑ": 0.26, "electron_masses_by_direction_mₑ": {"at 5° from [101]": 0.22, "at 24° from c": 0.28, "along b": 0.3}, "electron_density_of_states_mass_mₑ": 0.25, "effective_density_of_conduction_states_at_300_K_per_cm3": 3.1e+18, "distance_to_the_next_conduction_band_of_its_spin_eV": 0.41, "hole_mass_mₑ": 2.7, "hole_masses_by_direction_mₑ": {"at 4° from c": 1.8, "along b": 2.5, "at 4° from the normal to the bc plane": 6.2}, "hole_density_of_states_mass_mₑ": 2.9, "effective_density_of_valence_states_at_300_K_per_cm3": 1.2e+20, "distance_to_the_next_valence_band_of_its_spin_eV": 0.03}, "structure": {"cell": {"a": 17.499, "b": 6.776, "c": 10.463, "beta": 93.29}, "sites": [["Ag", "4a", 0, 0.1222, 0], ["Ag", "4a", 0.0596, 0.3164, 0.3444], ["Ag", "4a", 0.2143, 0.3017, 0.0687], ["Ag", "4a", 0.2771, 0.1676, 0.4489], ["Mn", "4a", 0.4307, 0.1805, 0.1574], ["Ge", "4a", 0.1408, 0.1731, 0.7396], ["Ge", "4a", 0.3533, 0.3265, 0.7943], ["S", "4a", 0.0495, 0.2073, 0.582], ["S", "4a", 0.1042, 0.3332, 0.9072], ["S", "4a", 0.1745, 0.135, 0.2705], ["S", "4a", 0.245, 0.3348, 0.6575], ["S", "4a", 0.3353, 0.1785, 0.9788], ["S", "4a", 0.3846, 0.3615, 0.3368], ["S", "4a", 0.4443, 0.1753, 0.6916]], "relaxed_in": "r²SCAN", "starting_structure": "a guess, made by putting other elements into another crystal's structure, and relaxing or resizing it with learned potentials"}, "ground_state": {"method": "r²SCAN", "program": "dft", "energy_above_hull_meV_per_atom": 1, "magnetic_order": "antiferromagnetic"}, "notes_on_the_results": {"notes": ["The magnetic cell is twice as large as the crystal's primitive cell. That folds the bands, so the next band can be the same one, brought from another wavevector.", "The remaining notes are on the crystal's structure and ground state.", "Without a U, the gap in r²SCAN of a compound with moments on an open d shell can be several times too narrow."]}, "run_times": {"this_property": ["r²SCAN single point with band energies, 12 runs (56 atoms, 40 k-points, spin-polarised): from 4.3 min (bands at 26 k-points) to 12 min (bands at 108 k-points) on 16 vCPUs, summing to 2.1 h.", "BoltzTraP2, band interpolation and Boltzmann transport (56 atoms, 24 bands, 597 irreducible k-points): 26 s on 4 vCPUs (AMD EPYC).", "Together these used 33 vCPU-hours."]}}